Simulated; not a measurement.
{"title": "The binding of O–O pairs in RuAl", "host": {"structure": "CsCl type", "space_group": "Pm-3m (221)", "sites_in_the_supercell": 108, "its_shortest_side_Å": 12.7}, "method": "Plane-wave PAW DFT in VASP 6.6.1, at 0 K and with no zero-point energy, in one periodic supercell of the ideal crystal. The learned potential PET-MAD proposed starts, and r²SCAN relaxed them. PBEsol and RPBE are single points on those structures, scaled to each one's own volume, and might themselves prefer others. All three share r²SCAN's corrections for a denser k-mesh and for elastic images. Relaxations were at a fixed lattice, at 420 eV on a 2×2×2 Γ-centred mesh. The pairs' began shaken, and any symmetry that they nearly ended with was then made exact. The guests' values are from final single points at 500 eV, on a 4×4×4 Γ-centred mesh, with Gaussian smearing of 0.2 eV extrapolated to none. The denser mesh is 5×5×5 Γ-centred, with r²SCAN's density held, so VASP warns of its stress and forces, which aren't used. The potential relaxed 39 placings of the pair, and r²SCAN 3 of those: the nearest few, and the potential's lowest. So a lower form, or a bound one further apart, can have been missed. Sites are compared without the correction for images, in the limit where the host is rich in Ru, and another composition can favour another site. No run with a guest had spin.", "definitions": "A binding energy is the total energy of the two lone guests' cells, less that of the pair's cell and the perfect one, so it's positive where they attract. It's corrected for each cell's elastic energy with its periodic images, by point dipoles in an anisotropic continuum, from r²SCAN's stresses and stiffness in all three methods. Each guest is on the site that r²SCAN found lowest for it alone, of those listed as tried, and may shift in a pair. Only the lowest place of each sort is given, and another, such as a second kind of void, can lie within 0.03 eV. The host lacks only the atoms that the guests replace. No further vacancy, antisite or third guest takes part, and nothing precipitates, though any of those may lie far lower. Spins are collinear, with no spin–orbit coupling. A relaxation volume is that by which the free crystal would swell, and a moment is that in the atom's own sphere. A guest's neighbours are the host's atoms up to 0.35 Å beyond its nearest. A lone guest's offset of under 0.1 Å from its site may only be left from a shaken start.", "lab_check": "Pairs in compounds haven't been checked against measurements.", "known_errors": "The cell's size is probably the largest error. Going from 108 to 256 atoms moved r²SCAN's binding energy of the closest pair by 0.004 eV (2%) for Al–Al in Cu and 0.005 (10%) for Cu–Cu in Al, but by 0.08 (48%) for Ti–O in Al, whose greatest fell by 0.06 (60%). So one of under about 0.1 eV may be the cell's, even where the methods agree. Relaxing at the coarser settings can leave 0.02 eV, which is 20% of a weak binding of 0.1 eV. In five cases, denser meshes moved r²SCAN's by up to 0.024 eV (at most 14% of a case's largest), and the other two methods', with the shared correction, by up to 0.04 (at most 42%). In two, a higher cutoff with harder datasets moved them by up to 0.008 eV (5%). Those tests moved a lone guest's relaxation volume by up to 1.3 Å³ (20%). A harder search with the same potential, from another seed, found no lower pair in 6 of 6 cases. All these tests were in Al or Cu, but for one of the self-consistent mesh in Mo. Halving the smearing moves a binding energy by 0.005 eV on average (5% of a weak one), and by up to 0.025. No second code has repeated these values.", "host's_volume_per_atom_Å³": {"r²SCAN": 13.27, "PBEsol": 13.19, "RPBE": 13.78}, "lone_guests_in_r²SCAN": {"O": {"site": "between the sites", "other_sites_tried_eV_above_it": {"off-centre in a vacancy of Al": 2.0, "off-centre in a vacancy of Ru": 1.06}, "neighbours_Å": "2 Al at 1.81, 4 Ru at 2.16", "Bader_charge": -1.42, "relaxation_volume_Å³": 7.8, "principal_elastic_dipoles_eV": [9.2, 9.2, 14.2]}}, "pairs": [{"distance_Å": 2.38, "binding_energy_eV": {"r²SCAN": -0.299, "PBEsol": -0.281, "RPBE": -0.211}, "of_which_the_corrections_eV": {"for_images": 0.042, "to_the_densest_mesh": -0.003}, "r²SCAN": {"shared_neighbours": 1, "change_in_relaxation_volume_Å³": 0.8, "host's_largest_move_Å": 0.36, "first O": {"neighbours_Å": "1 Al at 1.78, 1 Al at 1.82, 2 Ru at 2.11", "Bader_charge": -1.4}, "second O": {"neighbours_Å": "1 Al at 1.78, 1 Al at 1.82, 2 Ru at 2.11", "Bader_charge": -1.4}}}, {"distance_Å": 2.83, "binding_energy_eV": {"r²SCAN": -0.221, "PBEsol": -0.26, "RPBE": -0.152}, "of_which_the_corrections_eV": {"for_images": 0.05, "to_the_densest_mesh": 0.003}, "r²SCAN": {"shared_neighbours": 0, "change_in_relaxation_volume_Å³": 0.8, "host's_largest_move_Å": 0.31, "first O": {"neighbours_Å": "2 Al at 1.80", "Bader_charge": -1.44}, "second O": {"neighbours_Å": "2 Al at 1.80", "Bader_charge": -1.44}}}, {"distance_Å": 3.73, "binding_energy_eV": {"r²SCAN": -0.25, "PBEsol": -0.219, "RPBE": -0.213}, "of_which_the_corrections_eV": {"for_images": 0.039, "to_the_densest_mesh": -0.004}, "r²SCAN": {"shared_neighbours": 0, "change_in_relaxation_volume_Å³": 0.3, "host's_largest_move_Å": 0.32, "first O": {"neighbours_Å": "2 Al at 1.81, 1 Ru at 2.13, 1 Ru at 2.15, 1 Ru at 2.16", "Bader_charge": -1.42}, "second O": {"neighbours_Å": "2 Al at 1.81, 1 Ru at 2.13, 1 Ru at 2.15, 1 Ru at 2.16", "Bader_charge": -1.42}}}], "greatest_binding_energy_of_these_eV": {"r²SCAN": -0.221, "PBEsol": -0.219, "RPBE": -0.152}, "the_methods'_agreement": {"the_closest_form": "repels in r²SCAN, PBEsol and RPBE", "each_method's_lowest_form": "repels in r²SCAN, PBEsol and RPBE", "methods_that_prefer_another_form_than_r²SCAN's_by_over_0.02_eV": ["PBEsol"]}, "atoms_near_r²SCAN's_lowest_pair_Å": "O 0.00 0.00 0.00; O -2.83 0.00 0.00; Al 0.08 -1.80 0.00; Al -2.91 1.80 0.00; Al -2.91 -1.80 0.00; Al 0.08 1.80 0.00; Ru 1.57 0.00 -1.54; Ru 1.57 0.00 1.54; Ru -4.40 0.00 -1.54; Ru -4.40 0.00 1.54; Ru -1.41 0.00 1.71; Ru -1.41 0.00 -1.71", "doubts": ["Some of these results are doubtful; see the notes after them."], "notes_on_the_results": {"doubts": ["r²SCAN's binding energy is still -0.25 eV in the farthest form, so further shells, and the guests' periodic images, may matter too."]}, "run_times": ["a reference's energy against its size, by r²SCAN in VASP, 3 runs (2 to 4 atoms): 88 to 187 s each on 32 vCPUs (AMD EPYC).", "a reference's energy against its size, by PBEsol in VASP (2 atoms): 73 s on 32 vCPUs (AMD EPYC).", "a reference's energy against its size, by RPBE in VASP (2 atoms): 58 s on 32 vCPUs (Intel Xeon).", "a relaxation by r²SCAN at the quick settings, in VASP, 13 runs (108 to 110 atoms): 2,525 to 9,545 s each on 32 vCPUs (AMD EPYC, Intel Xeon).", "the strained host, for its stiffness, by r²SCAN in VASP, 6 runs (2 atoms): 704 to 907 s each on 32 vCPUs (AMD EPYC, Intel Xeon).", "tests of the perfect cell for a distortion and a moment, by r²SCAN in VASP (108 atoms): 12,940 s on 32 vCPUs (AMD EPYC).", "a single point by r²SCAN at the final settings, and on a denser mesh with its density held, in VASP, 7 runs (108 to 110 atoms): 2,471 to 11,488 s each on 32 vCPUs (AMD EPYC, Intel Xeon).", "a search with the learned potential PET-MAD, 7 runs: 38 to 116 s each on 8 vCPUs (AMD EPYC, Intel Xeon).", "a single point by PBEsol at the final settings, in VASP, 5 runs (108 to 110 atoms): 596 to 4,039 s each on 32 vCPUs (AMD EPYC, Intel Xeon).", "a single point by RPBE at the final settings, in VASP, 5 runs (108 to 110 atoms): 871 to 2,278 s each on 32 vCPUs (AMD EPYC, Intel Xeon)."]}